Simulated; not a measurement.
{"series": "Adsorption of Hhfac on NHx-ended nitrides", "what_changes": "the nitride", "about": "These values are gathered from the members' own records, and the series may have further members that aren't given here. A pair of members is compared in the methods that have both. The methods disagree on it if two put it in opposite orders, each by more than any stated margin, and it's otherwise too close to tell if one is within that margin. Signs are counted likewise. A percentage is null where the mean size is within the margin. Agreement between methods doesn't show that they're right.", "quantities": [{"quantity": "adsorption energy, in eV", "methods_and_checks": ["Plane-wave PAW DFT, with one adsorbate in a periodic slab's cell. A learned potential proposed the poses, r²SCAN+rVV10 relaxed the best, and the other functionals took its lowest structure, which they relaxed again on metals and left as it was elsewhere, so another form may be lower in them. Each value is for the lowest structure found in which the adsorbate stays whole, counted from the clean slab and the free adsorbate, and is negative for binding. A member that reacted in every start, or in effect in its lowest structure, is missing. Reactions weren't searched for and no barrier was calculated, so a member with no remark on a lower product may be only metastable too. Members can also differ in their cell, as each one's coverage shows, and unlike surfaces in their slab's thickness and in how fully they're ended."], "members": [{"member": "AlN(0001), with NH₂ on three in four of the top Al atoms and NH₃ on the rest", "note": "1.0 per nm²; no bond to the surface; the search also met a lower product of a reaction, at -1.40 eV in r²SCAN+rVV10; its class is unchecked against measurements", "r²SCAN+rVV10": -0.73, "rev-vdW-DF2": -0.57, "RPBE-D3": -0.51, "HSE06-D3": -0.56, "ωB97M-V": -0.74}, {"member": "β-Si₃N₄(0001) with 6.0 NH₂ and 6.0 NH per nm²", "note": "0.7 per nm²; C bonded to the surface's N at 1.55 Å, hydrogen-bonded; the search also met a lower product of a reaction, at -1.30 eV in r²SCAN+rVV10; its class is unchecked against measurements", "r²SCAN+rVV10": -0.63, "rev-vdW-DF2": -0.45, "RPBE-D3": -0.29, "HSE06-D3": -0.62, "ωB97M-V": -0.63}, {"member": "TiN(111), with a full layer of NH in the places of the next N", "note": "1.1 per nm²; O bonded to the surface's Ti at 1.91 Å, hydrogen-bonded, with 3 Ti–N bonds of the slab opened; its class is unchecked against measurements", "r²SCAN+rVV10": -1.05, "rev-vdW-DF2": -0.58, "vdW-DF2": -1.23}, {"member": "GaN(0001), with NH₂ on three in four of the top Ga atoms and NH₃ on the rest", "note": "1.0 per nm²; no bond to the surface; the search also met a lower product of a reaction, at -1.37 eV in r²SCAN+rVV10; its class is unchecked against measurements", "r²SCAN+rVV10": -0.74, "rev-vdW-DF2": -0.54, "RPBE-D3": -0.49, "HSE06-D3": -0.54, "ωB97M-V": -0.73}, {"member": "θ-TaN(0001), with a full layer of NH in the places of the next N", "note": "1.1 per nm²; hydrogen-bonded; its class is unchecked against measurements", "r²SCAN+rVV10": -0.83, "rev-vdW-DF2": -0.71, "vdW-DF2": -0.77}], "agreement": {"margin": 0.05, "all methods": {"on_each_member's_sign": {"agree": 5, "disagree": 0}, "on_each_pair's_order": {"agree": 4, "disagree": 3, "too_close_to_tell": 3}}, "rev-vdW-DF2 against r²SCAN+rVV10": {"on_each_member's_sign": {"agree": 5, "disagree": 0}, "on_each_pair's_order": {"agree": 6, "disagree": 1, "too_close_to_tell": 3}, "mean_difference": 0.226, "mean_absolute_difference_as_percent_of_the_mean_size": 28.4, "mean_absolute_difference_in_changes_between_members_as_percent_of_their_mean_size": 78.7}, "RPBE-D3 against r²SCAN+rVV10": {"on_each_member's_sign": {"agree": 3, "disagree": 0}, "on_each_pair's_order": {"agree": 2, "disagree": 0, "too_close_to_tell": 1}, "mean_difference": 0.27, "mean_absolute_difference_as_percent_of_the_mean_size": 38.6, "mean_absolute_difference_in_changes_between_members_as_percent_of_their_mean_size": 109.1}, "HSE06-D3 against r²SCAN+rVV10": {"on_each_member's_sign": {"agree": 3, "disagree": 0}, "on_each_pair's_order": {"agree": 0, "disagree": 2, "too_close_to_tell": 1}, "mean_difference": 0.127, "mean_absolute_difference_as_percent_of_the_mean_size": 18.1, "mean_absolute_difference_in_changes_between_members_as_percent_of_their_mean_size": 172.7}, "ωB97M-V against r²SCAN+rVV10": {"on_each_member's_sign": {"agree": 3, "disagree": 0}, "on_each_pair's_order": {"agree": 2, "disagree": 0, "too_close_to_tell": 1}, "mean_difference": 0.0, "mean_absolute_difference_as_percent_of_the_mean_size": 1.0, "mean_absolute_difference_in_changes_between_members_as_percent_of_their_mean_size": 18.2}, "vdW-DF2 against r²SCAN+rVV10": {"on_each_member's_sign": {"agree": 2, "disagree": 0}, "on_each_pair's_order": {"agree": 1, "disagree": 0}, "mean_difference": -0.06, "mean_absolute_difference_as_percent_of_the_mean_size": 12.8, "mean_absolute_difference_in_changes_between_members_as_percent_of_their_mean_size": 109.1}}}]}